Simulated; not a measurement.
{"material": "P4/mmm NbIr(110) on Fm-3m GeTe(110)", "family": "metals on semiconductors and insulators", "design": {"substrate": "GeTe Fm-3m", "film": "NbIr", "fit": 1}, "method": "One abrupt interface between two stoichiometric slabs in vacuum, at 0 K, with the film strained to the substrate. Indices are on the axes of each space group's standard setting. Each crystal was relaxed beforehand in r²SCAN+rVV10 in VASP. The learned potential PET-MAD ranked its faces and endings, and with D3 chose the arrangement, and but for magnetic metals and some other magnets set the film's thinning and inner displacements and each slab's far face, which DFT holds as they are. r²SCAN+rVV10 in our DFT code (PAW, 480 eV, dipole correction) relaxed up to 6 Å on each side of the interface, and the same atoms of each slab alone, for up to three pairs of endings. The values are those of the pair with the highest work of separation less the cost of its two cuts, which is the potential's less what the bare slabs gain in DFT. Band edges are those of the unstrained bulk crystals in HSE06, plus any spin–orbit shift from r²SCAN in VASP, lined up by the atoms' potentials in each slab's middle, and followed to the interface along any field there.", "check_against_measurements": {"summary": "The barriers were compared with published measurements on 249 pairs, whatever face was measured and with a pair's two barriers related by its measured gap, and were 0.45 eV off for electrons and 0.53 for holes (root mean square), with the largest misses on wide gaps. Their differences between two substrates under one metal beat predicting none, though for electrons only narrowly without the gaps of over 5 eV, but those between two metals on one substrate didn't: they were 0.44 eV off against 0.38, though 70% of those measured at 0.2 eV or more had the right sign. The works were compared with those of 62 pairs, mostly from liquid drops on ceramics or glass and then raised by 28% (the median by which the solid metals' calculated surface energies exceed their liquids' measured surface tensions), and were 0.76 J/m² too high on average, most of all on nitrides, SiC and diamond, and their differences were worse than predicting none (1.04 against 0.54 J/m²). The dipole is unchecked. Where two metals' barriers were calculated to differ by 0.65 eV or more, the measured difference was typically a third of that, so a ranking of metals is the calculation's, and may not hold in real contacts. The 25 electron barriers that were calculated at 0.6 eV or less, with 1.5 eV or more for holes, were 0.5 eV too low on average. About a fifth of the library was added after this comparison: most of its magnets, ordered alloys and semimetals, every crystal of over 24 atoms, and those with Pr, Nd or a noble gas. Eleven electron barriers with those metals, seven of them Cr's, were then 0.77 eV off, or 0.43 without Cr on BN, which was 2.2 eV too low. Three more were stopped unfinished.", "properties": {"electron barrier": {"bar": "missed, with an error in a change of substrate of 0.63 eV, against a bar of 0.40 and 1.31 for predicting no change", "least_change_taken_as_resolved": "0.65 eV"}, "hole barrier": {"bar": "missed, with an error in a change of substrate of 0.80 eV, against a bar of 0.40 and 1.71 for predicting no change", "least_change_taken_as_resolved": "0.8 eV"}}, "failed": {"a barrier's change between two metals on one substrate": "an error of 0.44 eV, against a bar of 0.40 and 0.38 for predicting no change", "work of separation": "an error in a change of 1.04 J/m², against a bar of 0.45 and 0.54 for predicting no change"}}, "known_limit": "Against measurements of liquid metals on crystals with a gap, this method's works of separation did worse than predicting no change. They are those of ideal, clean faces, and can be many times the measured ones, above all on diamond, SiC and nitrides. Our DFT code often warns that a k-mesh, which is shifted off Γ, lacks the crystal's symmetry. For 107 bulk crystals with that warning, the HSE06 gaps were within 0.1 eV of VASP's. Its effect on the slabs is untested.", "warnings": ["Spin–orbit coupling may close or invert GeTe's gap, which these edges don't allow for, so they may be out by a few tenths of an eV.", "Nothing tests how far the two crystals would react in time, or whether this interface could be grown. Other faces, endings or oxygen contents can give very different values."], "caution": "Some of these results are doubtful; see the notes after them.", "substrate": {"formula": "GeTe", "space_group": "Fm-3m", "lattice_lengths_A": [5.945, 5.945, 5.945], "face": "(110)", "cells_in_the_ending": 1, "outer_planes_before_relaxing": "GeTe, GeTe at 2.1 Å", "on_the_relaxed_bare_face": "each element's outermost atom lies at a depth of 0.0 Å for Te and 0.3 Å for Ge", "hse06_gap_eV": 0.28, "r2scan_rvv10_gap_without_spin_orbit_coupling_eV": 0.12, "spin_orbit_coupling_included": true, "bare_ionisation_energy_eV": 4.57, "bare_electron_affinity_eV": 4.29}, "film": {"formula": "NbIr", "space_group": "P4/mmm", "lattice_lengths_A": [2.853, 2.853, 3.857], "face": "(110)", "cells_in_the_ending": 1, "outer_planes_before_relaxing": "NbIr, NbIr at 2.0 Å", "on_the_relaxed_bare_face": "each element's outermost atom lies at a depth of 0.0 Å for Nb and 0.1 Å for Ir", "note": "The lattice lengths are the unstrained crystal's, and the bare levels the strained film's.", "bare_work_function_eV": 4.64}, "fit": "3 cells of NbIr(110) on 2 of GeTe(110), with [1-10] along [1-10], in 50.0 Å² and 80 atoms; the film is strained by +4.2% and +2.8% in the plane and −4.8% along its normal", "values": {"electron_barrier_eV": 0.22, "hole_barrier_eV": 0.06, "work_of_separation_J_per_m2": 2.84, "shortest_distance_across_A": 2.51, "interface_dipole_eV": 0.13}, "standard_errors": {"electron_barrier_eV": 0.2, "hole_barrier_eV": 0.2, "interface_dipole_eV": 0.2}, "definitions": {"electron_barrier_eV": "The substrate's conduction edge less the Fermi level.", "hole_barrier_eV": "The Fermi level less the substrate's valence edge.", "work_of_separation_J_per_m2": "The energy to part the interface into two relaxed slabs, with the film still strained.", "shortest_distance_across_A": "The shortest distance between an atom of the substrate and one of the film.", "interface_dipole_eV": "How far joining raises the film's levels against the substrate's, from where a common vacuum level puts them.", "standard_errors": "Rough allowances for tied endings, a field in a slab, charge in r²SCAN's bands or a semimetal's gap on the k-mesh. They aren't statistical, and leave out the method's own error."}, "search": ["the learned potential PET-MAD, with D3's dispersion, relaxed 32 placings, and has a work of separation of 2.92 J/m² for this one", "GeTe ends, before relaxing and in one cell of its face, in GeTe, GeTe at 2.1 Å", "NbIr ends, before relaxing and in one cell of its face, in NbIr, NbIr at 2.0 Å", "NbIr's (110) is (100) on the fcc-like axes that are often used for it"], "other_endings": [], "bonding": "shortest distance across 2.51 Å (Ir–Ge, the film's atom first); contacts within 1.17 times their covalent radii and 0.7 Å of both atoms' shortest: Ir–Ge 8.0 per nm² at 2.51–2.56 Å, Nb–Ge 8.0 per nm² at 2.56–2.75 Å, Ir–Te 6.0 per nm² at 2.61–2.85 Å, Nb–Te 8.0 per nm² at 2.88–2.93 Å", "structure": {"cell_A": [[4.204, 0.0, 0.0], [0.0, 11.889, 0.0], [0.0, 0.0, 46.08]], "symbols": "Ge Te Ge Te Ge Te Ge Te Ge Te Ge Te Ge Te Ge Te Ge Te Ge Te Ge Te Ge Te Ge Te Ge Te Ge Te Ge Te Ge Te Ge Te Ge Te Ge Te Ge Te Ge Te Nb Ir Nb Ir Nb Ir Nb Ir Nb Ir Nb Ir Nb Ir Nb Ir Nb Ir Nb Ir Nb Ir Nb Ir Nb Ir Nb Ir Nb Ir Nb Ir Nb Ir Nb Ir", "substrate_atoms": 44, "positions_from_the_learned_potential_A": [[0.0, 0.17, 6.94], [0.0, 2.89, 6.64], [2.11, 3.04, 8.53], [2.1, 11.82, 8.77], [0.0, 0.19, 11.06], [4.2, 2.92, 10.98], [2.1, 2.97, 13.01], [2.1, 0.0, 13.01], [0.0, 0.0, 15.11], [0.0, 2.97, 15.11], [2.1, 2.97, 17.21], [2.1, 0.0, 17.21], [0.0, 0.0, 19.32], [0.0, 2.97, 19.32], [2.1, 2.97, 21.42], [2.1, 0.0, 21.42], [0.01, 11.8, 23.57], [0.01, 3.05, 23.62], [2.1, 2.86, 25.52], [2.11, 0.1, 25.54], [2.12, 0.03, 28.31], [0.02, 2.48, 27.87], [0.0, 6.12, 6.94], [0.0, 8.83, 6.64], [2.11, 8.98, 8.53], [2.1, 5.88, 8.77], [0.0, 6.14, 11.06], [4.2, 8.86, 10.98], [2.1, 8.92, 13.01], [2.1, 5.94, 13.01], [0.0, 5.94, 15.11], [0.0, 8.92, 15.11], [2.1, 8.92, 17.21], [2.1, 5.94, 17.21], [0.0, 5.94, 19.32], [0.0, 8.92, 19.32], [2.1, 8.92, 21.42], [2.1, 5.94, 21.42], [0.02, 5.89, 23.72], [0.0, 8.98, 23.52], [2.09, 8.75, 25.52], [2.08, 6.02, 25.78], [0.04, 6.05, 28.22], [0.02, 9.34, 27.58], [0.03, 10.38, 39.44], [2.13, 0.05, 39.33], [2.12, 9.96, 37.5], [0.02, 0.13, 37.49], [0.02, 10.08, 35.54], [2.12, 0.13, 35.54], [2.12, 10.07, 33.59], [0.02, 0.11, 33.58], [0.02, 10.13, 31.6], [2.12, 0.1, 31.52], [2.12, 9.7, 29.59], [0.02, 0.27, 29.67], [0.03, 2.46, 39.44], [2.13, 4.01, 39.33], [2.12, 2.04, 37.5], [0.02, 4.1, 37.49], [0.02, 2.15, 35.54], [2.12, 4.1, 35.54], [2.12, 2.06, 33.59], [0.02, 4.06, 33.64], [0.02, 2.08, 31.74], [2.13, 4.1, 31.71], [2.12, 2.31, 29.8], [0.02, 4.19, 29.85], [0.03, 6.42, 39.44], [2.13, 7.97, 39.33], [2.12, 6.0, 37.5], [0.02, 8.06, 37.49], [0.02, 6.12, 35.54], [2.12, 8.06, 35.54], [2.12, 6.1, 33.66], [0.02, 8.14, 33.62], [0.03, 6.1, 31.83], [2.13, 8.1, 31.68], [2.14, 6.06, 29.89], [0.02, 7.98, 29.82]], "relaxed_positions_A": [[0.0, 0.17, 6.94], [0.0, 2.89, 6.64], [2.11, 3.04, 8.53], [2.1, 11.82, 8.77], [0.0, 0.19, 11.06], [4.2, 2.92, 10.98], [2.1, 2.97, 13.01], [2.1, 0.0, 13.01], [0.0, 0.0, 15.11], [0.0, 2.97, 15.11], [2.1, 2.97, 17.21], [2.1, 0.0, 17.21], [0.0, 0.0, 19.32], [0.0, 2.97, 19.32], [2.1, 2.97, 21.42], [2.1, 0.0, 21.42], [-0.0, 11.78, 23.56], [0.0, 2.99, 23.59], [2.1, 2.79, 25.5], [2.1, 0.04, 25.59], [2.11, 0.04, 28.36], [0.01, 2.53, 27.96], [0.0, 6.12, 6.94], [0.0, 8.83, 6.64], [2.11, 8.98, 8.53], [2.1, 5.88, 8.77], [0.0, 6.14, 11.06], [4.2, 8.86, 10.98], [2.1, 8.92, 13.01], [2.1, 5.94, 13.01], [0.0, 5.94, 15.11], [0.0, 8.92, 15.11], [2.1, 8.92, 17.21], [2.1, 5.94, 17.21], [0.0, 5.94, 19.32], [0.0, 8.92, 19.32], [2.1, 8.92, 21.42], [2.1, 5.94, 21.42], [0.0, 5.85, 23.72], [0.0, 8.94, 23.49], [2.11, 8.66, 25.47], [2.11, 5.94, 25.68], [0.01, 6.03, 28.35], [0.01, 9.19, 27.58], [0.02, 10.38, 39.53], [2.12, 0.04, 39.42], [2.12, 9.96, 37.59], [0.02, 0.13, 37.58], [0.01, 10.08, 35.63], [2.12, 0.13, 35.63], [2.12, 10.08, 33.76], [0.01, 0.11, 33.65], [0.01, 10.14, 31.7], [2.12, 0.04, 31.59], [2.12, 9.67, 29.55], [0.01, 0.28, 29.71], [0.02, 2.45, 39.53], [2.12, 4.01, 39.42], [2.12, 2.03, 37.59], [0.02, 4.09, 37.58], [0.01, 2.15, 35.63], [2.12, 4.1, 35.63], [2.12, 2.06, 33.67], [0.01, 4.08, 33.73], [0.01, 2.05, 31.82], [2.12, 4.11, 31.82], [2.12, 2.31, 29.92], [0.01, 4.15, 30.01], [0.02, 6.42, 39.53], [2.12, 7.97, 39.42], [2.12, 6.0, 37.59], [0.02, 8.06, 37.58], [0.01, 6.11, 35.63], [2.12, 8.06, 35.63], [2.11, 6.1, 33.71], [0.01, 8.13, 33.7], [0.01, 6.13, 31.88], [2.12, 8.19, 31.77], [2.11, 6.09, 30.03], [0.02, 8.04, 29.93]], "largest_force_eV_per_A": 0.068}, "notes_on_the_results": {"warnings": ["The Fermi level has reached r²SCAN's own valence band, whose carriers hold it back, so the barriers are less sure. The edges are read just behind the relaxed atoms.", "The joined cell has rearranged, moving an atom of Ge in GeTe by 2.2 Å, and another search could end elsewhere."]}, "run_times": ["structure search with the learned potential PET-MAD and D3 (80 atoms): 142 s on 16 vCPUs (AMD EPYC).", "r²SCAN+rVV10 potentials and edges of a bulk crystal in our DFT code (2 atoms): 3 s on 16 vCPUs (AMD EPYC).", "HSE06 band edges of a bulk crystal in our DFT code (2 atoms): 5 s on 16 vCPUs (AMD EPYC).", "r²SCAN+rVV10 relaxation of a slab in our DFT code, 3 runs (36 to 80 atoms): 81 to 419 s each on 16 vCPUs (Intel Xeon).", "r²SCAN+rVV10 single point of a slab in our DFT code, 3 runs (36 to 80 atoms): 65 to 314 s each on 16 vCPUs (Intel Xeon)."]}